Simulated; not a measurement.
{"formula": "La4CuGe8", "space_group": "Pmm2", "property": "Bader charges", "method": {"name": "r²SCAN, with Bader's analysis of the density", "program": "our DFT code", "known_error": "In our tests on over 100 crystals, our DFT code's and VASP's mean charges of an element differed by 0.01 e in the median, and by about 0.3 e at most, in perchlorates, where our DFT code's match a calculation with all the electrons."}, "notes": ["Sites are numbered by element in the order of the structure's list, and are given only where an element's atoms differ by 0.05 e or more.", "A Bader charge is not an oxidation state: in a salt it's usually smaller, and in an alloy it also counts how the atoms share the space.", "Our own script averages the atoms' charges, and gives any maximum of the density on a bond between two like atoms of a non-metal or metalloid to those atoms.", "Electrons between the atoms, as in an electride, count as an atom's unless the density has a maximum there."], "values": {"mean_charges_e": {"La": 1.48, "Cu": -0.32, "Ge": -0.7}, "charges_of_unlike_sites_e": {"Ge1": -0.62, "Ge2": -0.84, "Ge3": -0.85, "Ge4": -0.47, "Ge5": -0.83, "Ge6": -0.48, "Ge7": -0.89, "Ge8": -0.63}, "mean_basin_volumes_Å3": {"La": 22.7, "Cu": 14.6, "Ge": 25.0}}, "structure": {"cell": {"a": 4.049, "b": 4.205, "c": 17.953}, "sites": [["La", "1a", 0, 0, 0], ["La", "1b", 0, 0.5, 0.5018], ["La", "1c", 0.5, 0, 0.2189], ["La", "1d", 0.5, 0.5, 0.7144], ["Cu", "1a", 0, 0, 0.789], ["Ge", "1a", 0, 0, 0.369], ["Ge", "1a", 0, 0, 0.652], ["Ge", "1b", 0, 0.5, 0.1519], ["Ge", "1b", 0, 0.5, 0.8648], ["Ge", "1c", 0.5, 0, 0.5698], ["Ge", "1c", 0.5, 0, 0.8635], ["Ge", "1d", 0.5, 0.5, 0.0688], ["Ge", "1d", 0.5, 0.5, 0.3529]], "relaxed_in": "r²SCAN", "starting_structure": "a guess, made by putting other elements into another crystal's structure, and relaxing or resizing it with learned potentials"}, "ground_state": {"method": "r²SCAN", "program": "our DFT code", "energy_above_hull_meV_per_atom": 78, "magnetic_order": "none"}, "run_times": {"this_property": ["Our DFT code, r²SCAN single point with Bader charges (13 atoms, 288 k-points): 40 s on 16 vCPUs (Intel Xeon)."]}}